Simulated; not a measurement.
{"material": "P2₁/m Bi₂In₄S₉(001) on P-4m2 Ga₂AsP(100) [zincblende (110)]", "family": "junctions of semiconductors and insulators", "design": {"substrate": "Ga2AsP", "film": "Bi2In4S9", "fit": 1}, "method": "One abrupt interface between two stoichiometric slabs in vacuum, at 0 K, with the film strained to the substrate. Indices are on the axes of each space group's standard setting. Each crystal was relaxed beforehand in r²SCAN+rVV10 in VASP. The learned potential PET-MAD ranked its faces and endings, and with D3 chose the arrangement, and but for magnetic metals and some other magnets set the film's thinning and inner displacements and each slab's far face, which DFT holds as they are. r²SCAN+rVV10 in our DFT code (PAW, 480 eV, dipole correction) relaxed up to 6 Å on each side of the interface, and the same atoms of each slab alone, for up to three pairs of endings. The values are those of the pair with the highest work of separation less the cost of its two cuts, which is the potential's less what the bare slabs gain in DFT. Band edges are those of the unstrained bulk crystals in HSE06, plus any spin–orbit shift, lined up by the atoms' potentials in each slab's middle, and followed to the interface along any field there. The spin–orbit shifts of Bi₂In₄S₉ are HSE06's own, on that build. They're how far the whole zone's edges move, against the mean potential, when the coupling is turned on. The spin–orbit shifts of Ga₂AsP are from r²SCAN in VASP.", "check_against_measurements": {"summary": "The valence offsets were compared with published measurements on 103 pairs, whatever face was measured, and the conduction offsets on 40, many of them derived from measured gaps. They were 0.91 and 0.93 eV off (root mean square). Half of the valence offsets were within 0.38 eV, but 19 missed by over 1 eV, and the worst by 3.9 eV. Sorted afterwards, those with a face that is said to be made neutral by a partly filled plane, or with a warning of a field, did no better than predicting no change, and those with a gap of over 6 eV were about 1.2 eV off. The work and the dipole are unchecked. About a fifth of the library was added after this comparison: most of its magnets, ordered alloys and semimetals, every crystal of over 24 atoms, and those with Pr, Nd or a noble gas.", "properties": {"valence offset": {"bar": "missed, with a mean error in a change of 0.92 eV, against a bar of 0.35 and 1.76 for predicting no change", "least_change_taken_as_resolved": "0.95 eV"}, "conduction offset": {"bar": "missed, with a mean error in a change of 0.70 eV, against a bar of 0.35 and 1.42 for predicting no change", "least_change_taken_as_resolved": "0.95 eV"}}}, "warnings": ["Under this face, Ga₂AsP's ordered cell has planes with unlike shares of As and P, where a random alloy's are alike. So its bare levels and the values belong to this ordering and ending, and needn't be the alloy's.", "Ga₂AsP is a small ordered cell, which stands for a crystal whose mixed atoms are usually disordered. Its gap and band edges may differ from a random one's by a few tenths of an eV.", "Only those faces of Bi₂In₄S₉ that have small cells were tried, so it may have one of lower energy.", "Nothing tests how far the two crystals would react in time, or whether this interface could be grown. Other faces, endings or oxygen contents can give very different values."], "caution": "Some of these results are doubtful; see the notes after them.", "substrate": {"formula": "Ga2AsP", "space_group": "P-4m2", "lattice_lengths_A": [3.912, 3.912, 5.561], "face": "(100)", "cells_in_the_ending": 1, "outer_planes_before_relaxing": "GaP, GaAs at 2.0 Å", "on_the_relaxed_bare_face": "each element's outermost atom lies at a depth of 0.0 Å for P, 0.5 Å for Ga and 2.1 Å for As", "hse06_gap_eV": 1.76, "r2scan_rvv10_gap_without_spin_orbit_coupling_eV": 1.45, "spin_orbit_coupling_included": true, "bare_ionisation_energy_eV": 5.4, "bare_electron_affinity_eV": 3.64}, "film": {"formula": "Bi2In4S9", "space_group": "P2_1/m", "lattice_lengths_A": [11.127, 3.925, 16.244], "face": "(001)", "cells_in_the_ending": 1, "outer_planes_before_relaxing": "S, BiS at 0.4 Å, In at 0.8 Å, S at 1.8 Å", "on_the_relaxed_bare_face": "each element's outermost atom lies at a depth of 0.0 Å for S, 0.9 Å for In and 1.4 Å for Bi", "note": "The lattice lengths are the unstrained crystal's, and the bare levels the strained film's.", "hse06_gap_eV": 2.17, "r2scan_rvv10_gap_without_spin_orbit_coupling_eV": 2.06, "spin_orbit_coupling_included": true, "bare_ionisation_energy_eV": 6.44, "bare_electron_affinity_eV": 4.26}, "fit": "1 cell of Bi₂In₄S₉(001) on 2 of Ga₂AsP(100), with [010] along [010], in 43.5 Å² and 108 atoms; the film is strained by +0.0% and −0.3% in the plane and +0.3% along its normal", "values": {"valence_offset_eV": -0.98, "conduction_offset_eV": -0.57, "work_of_separation_J_per_m2": 1.04, "shortest_distance_across_A": 2.3, "interface_dipole_eV": 0.05, "alignment": "staggered (type II), with the lower conduction edge in Bi₂In₄S₉ and the higher valence edge in Ga₂AsP"}, "standard_errors": {}, "definitions": {"valence_offset_eV": "The film's valence edge less the substrate's.", "conduction_offset_eV": "The film's conduction edge less the substrate's.", "work_of_separation_J_per_m2": "The energy to part the interface into two relaxed slabs, with the film still strained.", "shortest_distance_across_A": "The shortest distance between an atom of the substrate and one of the film.", "interface_dipole_eV": "How far joining raises the film's levels against the substrate's, from where a common vacuum level puts them."}, "search": ["the learned potential PET-MAD, with D3's dispersion, relaxed 96 placings of 6 pairs of endings, and has a work of separation of 1.01 J/m² for this one", "Ga₂AsP ends, before relaxing and in one cell of its face, in GaP, GaAs at 2.0 Å", "Bi₂In₄S₉ ends, before relaxing and in one cell of its face, in S, BiS at 0.4 Å, In at 0.8 Å, S at 1.8 Å", "Ga₂AsP's indices are on its ordered cell's axes, and its (100) is the (110) face of its parent zincblende"], "other_endings": ["in the same DFT with Ga₂AsP ending in GaAs, GaP at 2.0 Å, which ranks 0.09 J/m² behind: valence offset −1.00 eV, conduction offset −0.59 eV, dipole +0.05 eV and work of separation 0.94 J/m², with a bare ionisation energy of 5.39 eV for Ga₂AsP and S–Ga nearest across (its joined cell's furthest atom, of S, moved 0.70 Å)", "in the same DFT with Bi₂In₄S₉ ending in Bi, InS₂ at 0.3 Å, S at 0.7 Å, S at 2.6 Å, which ranks 0.18 J/m² behind: valence offset −0.87 eV, conduction offset −0.45 eV, dipole +0.00 eV and work of separation 0.89 J/m², with a bare ionisation energy of 6.27 eV for Bi₂In₄S₉ and S–Ga nearest across (its joined cell's furthest atom, of S, moved 0.94 Å)"], "bonding": "shortest distance across 2.30 Å (S–Ga, the film's atom first); contacts within 1.17 times their covalent radii and 0.7 Å of both atoms' shortest: S–Ga 4.6 per nm² at 2.30–2.41 Å, In–P 2.3 per nm² at 2.65 Å, Bi–P 2.3 per nm² at 2.91 Å", "structure": {"cell_A": [[3.912, 0.0, 0.0], [0.0, 11.122, 0.0], [0.0, 0.0, 69.12]], "symbols": "Ga As Ga P Ga As Ga P Ga As Ga P Ga As Ga P Ga As Ga P Ga As Ga P Ga As Ga P Ga As Ga P Ga As Ga P Ga As Ga P Ga As Ga P Ga As Ga P S S Bi In S In S S S In Bi S S In S S In S S Bi In S S S In S In Bi S S S S Bi In S In S S S In Bi S S In S S In S S Bi In S S S In S In Bi S S", "substrate_atoms": 48, "positions_from_the_learned_potential_A": [[1.96, 4.55, 8.01], [0.0, 0.17, 7.28], [0.01, 1.43, 9.4], [1.96, 2.78, 9.55], [1.96, 4.15, 11.5], [0.0, 0.04, 11.44], [0.0, 1.44, 13.43], [1.96, 2.78, 13.43], [1.96, 4.12, 15.38], [0.0, 0.0, 15.38], [0.0, 1.44, 17.34], [1.96, 2.78, 17.34], [1.96, 4.12, 19.29], [0.0, 0.0, 19.29], [0.0, 1.44, 21.25], [1.96, 2.78, 21.25], [1.96, 4.12, 23.21], [0.0, 0.0, 23.21], [3.91, 1.43, 25.18], [1.95, 2.76, 25.15], [1.98, 4.06, 27.14], [3.88, 0.05, 27.18], [0.06, 1.48, 29.15], [1.97, 2.85, 29.2], [1.96, 10.11, 8.01], [0.0, 5.73, 7.28], [0.01, 7.0, 9.4], [1.96, 8.34, 9.55], [1.96, 9.71, 11.5], [0.0, 5.6, 11.44], [0.0, 7.0, 13.43], [1.96, 8.34, 13.43], [1.96, 9.68, 15.38], [0.0, 5.56, 15.38], [0.0, 7.0, 17.34], [1.96, 8.34, 17.34], [1.96, 9.68, 19.29], [0.0, 5.56, 19.29], [0.0, 7.0, 21.25], [1.96, 8.34, 21.25], [1.96, 9.68, 23.21], [0.0, 5.56, 23.21], [0.0, 7.01, 25.15], [1.96, 8.36, 25.16], [1.92, 9.74, 27.11], [0.02, 5.48, 27.03], [3.89, 7.05, 28.81], [1.96, 8.36, 28.98], [1.27, 1.01, 61.84], [3.22, 7.57, 61.34], [3.22, 10.01, 60.43], [3.22, 2.43, 60.96], [1.26, 4.22, 60.55], [1.26, 6.78, 59.74], [1.26, 9.3, 58.76], [3.22, 1.81, 58.48], [3.22, 6.0, 58.18], [1.26, 3.37, 58.09], [3.22, 9.77, 56.05], [1.26, 4.02, 55.71], [1.27, 0.48, 55.71], [3.22, 5.68, 55.67], [1.26, 7.68, 55.33], [3.22, 9.78, 53.46], [1.27, 0.67, 53.11], [3.22, 5.87, 53.08], [3.22, 2.32, 53.07], [1.26, 7.7, 52.73], [3.22, 3.59, 50.98], [1.27, 10.66, 50.86], [1.27, 4.87, 50.18], [3.22, 8.06, 49.33], [3.22, 10.69, 49.25], [3.22, 2.12, 48.86], [1.26, 3.57, 47.83], [1.27, 7.74, 47.53], [1.26, 10.37, 47.34], [3.22, 5.12, 47.01], [1.27, 2.43, 45.54], [3.22, 8.31, 45.2], [3.22, 10.93, 45.02], [3.22, 3.99, 44.71], [1.26, 5.44, 43.69], [1.27, 7.99, 43.29], [1.26, 10.63, 43.22], [3.22, 2.69, 42.35], [3.22, 8.02, 41.68], [1.26, 3.98, 41.56], [3.22, 10.99, 39.8], [1.26, 5.23, 39.47], [1.27, 1.7, 39.46], [3.22, 6.89, 39.42], [1.26, 8.89, 39.08], [3.22, 11.0, 37.21], [1.27, 1.88, 36.87], [3.22, 7.08, 36.83], [3.22, 3.54, 36.82], [1.26, 8.91, 36.48], [3.32, 4.91, 34.8], [1.13, 0.74, 34.63], [1.37, 6.02, 33.84], [2.86, 9.21, 33.42], [3.05, 0.72, 33.07], [3.39, 3.22, 32.7], [1.57, 4.36, 31.37], [0.96, 8.69, 31.68], [0.67, 0.23, 31.1], [3.64, 6.01, 30.84]], "relaxed_positions_A": [[1.96, 4.55, 8.01], [0.0, 0.17, 7.28], [0.01, 1.43, 9.4], [1.96, 2.78, 9.55], [1.96, 4.15, 11.5], [0.0, 0.04, 11.44], [0.0, 1.44, 13.43], [1.96, 2.78, 13.43], [1.96, 4.12, 15.38], [0.0, 0.0, 15.38], [0.0, 1.44, 17.34], [1.96, 2.78, 17.34], [1.96, 4.12, 19.29], [0.0, 0.0, 19.29], [0.0, 1.44, 21.25], [1.96, 2.78, 21.25], [1.96, 4.12, 23.21], [0.0, 0.0, 23.21], [3.91, 1.43, 25.17], [1.96, 2.76, 25.15], [1.98, 4.06, 27.13], [3.88, 0.04, 27.18], [0.06, 1.47, 29.16], [1.98, 2.83, 29.18], [1.96, 10.11, 8.01], [0.0, 5.73, 7.28], [0.01, 7.0, 9.4], [1.96, 8.34, 9.55], [1.96, 9.71, 11.5], [0.0, 5.6, 11.44], [0.0, 7.0, 13.43], [1.96, 8.34, 13.43], [1.96, 9.68, 15.38], [0.0, 5.56, 15.38], [0.0, 7.0, 17.34], [1.96, 8.34, 17.34], [1.96, 9.68, 19.29], [0.0, 5.56, 19.29], [0.0, 7.0, 21.25], [1.96, 8.34, 21.25], [1.96, 9.68, 23.21], [0.0, 5.56, 23.21], [0.0, 7.01, 25.15], [1.96, 8.36, 25.17], [1.92, 9.73, 27.12], [0.02, 5.48, 27.04], [3.9, 7.05, 28.83], [1.96, 8.37, 29.0], [1.25, 1.05, 61.88], [3.2, 7.61, 61.37], [3.2, 10.04, 60.46], [3.2, 2.47, 60.99], [1.24, 4.26, 60.59], [1.25, 6.82, 59.77], [1.25, 9.34, 58.8], [3.2, 1.85, 58.52], [3.2, 6.04, 58.22], [1.25, 3.4, 58.13], [3.21, 9.81, 56.09], [1.25, 4.06, 55.75], [1.25, 0.52, 55.74], [3.2, 5.72, 55.71], [1.25, 7.71, 55.36], [3.21, 9.82, 53.5], [1.25, 0.7, 53.15], [3.2, 5.9, 53.11], [3.2, 2.36, 53.11], [1.25, 7.74, 52.77], [3.21, 3.62, 51.02], [1.25, 10.69, 50.9], [1.25, 4.9, 50.22], [3.21, 8.09, 49.37], [3.21, 10.73, 49.28], [3.21, 2.15, 48.9], [1.25, 3.61, 47.86], [1.25, 7.78, 47.57], [1.25, 10.41, 47.38], [3.2, 5.16, 47.04], [1.25, 2.47, 45.57], [3.2, 8.35, 45.23], [3.2, 10.97, 45.06], [3.2, 4.02, 44.75], [1.25, 5.48, 43.72], [1.25, 8.03, 43.33], [1.25, 10.67, 43.25], [3.2, 2.73, 42.39], [3.21, 8.06, 41.72], [1.25, 4.02, 41.6], [3.21, 11.02, 39.84], [1.25, 5.27, 39.5], [1.25, 1.73, 39.49], [3.2, 6.93, 39.46], [1.25, 8.93, 39.12], [3.21, 11.03, 37.25], [1.25, 1.92, 36.9], [3.2, 7.12, 36.87], [3.2, 3.58, 36.86], [1.25, 8.95, 36.52], [3.32, 4.87, 34.77], [1.13, 0.78, 34.67], [1.36, 6.04, 33.89], [2.86, 9.23, 33.46], [3.05, 0.71, 33.09], [3.39, 3.21, 32.69], [1.57, 4.34, 31.33], [0.97, 8.69, 31.72], [0.7, 0.22, 31.12], [3.64, 6.0, 30.86]], "largest_force_eV_per_A": 0.051}, "notes_on_the_results": {"warnings": ["The comparison with measurements had no search of the whole zone, and took every spin–orbit shift from r²SCAN, so it doesn't test how the edges of Bi₂In₄S₉ are found here."]}, "run_times": ["structure search with the learned potential PET-MAD and D3 (108 atoms): 267 s on 16 vCPUs (AMD EPYC).", "r²SCAN+rVV10 potentials and edges of a bulk crystal in our DFT code, 2 runs (4 to 30 atoms): 7 to 28 s each on 16 vCPUs (AMD EPYC, Intel Xeon).", "HSE06 band edges of a bulk crystal in our DFT code (4 atoms): 6 s on 16 vCPUs (AMD EPYC).", "HSE06 band edges of a bulk crystal in our DFT code (30 atoms): 12 s on 60 vCPUs (AMD EPYC).", "r²SCAN+rVV10 relaxation of a slab in our DFT code, 7 runs (48 to 108 atoms): 34 to 292 s each on 16 vCPUs (AMD EPYC, Intel Xeon).", "r²SCAN+rVV10 single point of a slab in our DFT code, 7 runs (48 to 108 atoms): 29 to 382 s each on 16 vCPUs (AMD EPYC, Intel Xeon).", "HSE06 band edges of Ga₂AsP, at listed points and over the zone, in our DFT code (4 atoms): 11 s on 16 vCPUs (Intel Xeon).", "HSE06 band edges of Bi₂In₄S₉, at listed points and over the zone, in our DFT code (30 atoms): 33 s on 16 vCPUs (AMD EPYC).", "HSE06 band edges of Bi₂In₄S₉ over the zone, without and with spin–orbit coupling, each started from r²SCAN, in our DFT code (30 atoms): 1,197 s on 16 vCPUs (Intel Xeon)."]}